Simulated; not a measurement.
{"formula": "Fr3Ag3As2", "space_group": "R-3m", "property": "orbital make-up of the electronic states", "method": {"name": "r²SCAN+rVV10, with Löwdin's projections of the states", "program": "our DFT code", "known_error": "In our tests on 61 crystals, our DFT code and VASP agreed within 0.05 eV on a centre and 1 point on a share nine times in ten, but another choice of orbitals often changes a share by 10 to 60% of itself, and typically moves a centre by 0.1 eV, or by 0.3 for an early metal's d and 0.7 for a metal's p."}, "notes": ["Our DFT code projects the states on free atoms' orbitals, made orthogonal by Löwdin's method, and our own script averages over energy, so counts and shares are approximate.", "A shell's centre is the mean energy of the middle 80% of its filled states, over all its element's atoms, and its marks are the means around their 10% and 90% points. Its count includes its share of the bonds, so a formally empty shell has one too.", "Energies are from the valence-band top, and states are counted down to −12 eV, or −17 for As 4s and As 4p. A shell may have gaps between its marks, so its centre is a mean and needn't be a level. Weight in a distant band can pull a mark far out, and the centre too.", "The shares of the highest filled and the lowest empty state are means over any states that are degenerate with them. Those within 0.3 eV can differ, since a flatter band nearby can outweigh that state.", "The values leave out spin–orbit coupling.", "The remaining notes are on the crystal's structure and ground state.", "Nearly all the compounds of Fr from which the hull is built are copies of like elements' compounds, so a missing competing phase is likelier than usual.", "The gap in r²SCAN+rVV10 is typically 20 to 30% too narrow, by our tests."], "caution": "Some of these results are doubtful; see the notes after them.", "values": {"filled_shells": {"Ag 4d": {"electrons_per_atom": 9.9, "centre_eV": -3.76, "lower_mark_eV": -4.5, "upper_mark_eV": -3.0}, "As 4s": {"electrons_per_atom": 1.8, "centre_eV": -9.69, "lower_mark_eV": -10.3, "upper_mark_eV": -5.3}, "As 4p": {"electrons_per_atom": 4.4, "centre_eV": -1.19, "lower_mark_eV": -4.4, "upper_mark_eV": -0.2}}, "shares_within_0.3_eV_of_the_valence_band_top_percent": {"As 4p": 78, "Ag 4d": 10, "the rest": 12}, "shares_within_0.3_eV_of_the_conduction_band_bottom_percent": {"As 4p": 9, "As 4s": 3, "Ag 4d": 1, "the rest": 87}, "shares_of_the_highest_filled_state_percent": {"As 4p": 86, "Ag 4d": 9, "the rest": 5}, "shares_of_the_lowest_empty_state_percent": {"As 4p": 20, "As 4s": 4, "the rest": 76}}, "structure": {"cell": {"a": 6.483, "c": 22.163}, "sites": [["Fr", "3a", 0, 0, 0], ["Fr", "6c", 0, 0, 0.4091], ["Ag", "9d", 0.5, 0, 0.5], ["As", "6c", 0, 0, 0.2439]], "relaxed_in": "r²SCAN+rVV10", "starting_structure": "a guess, made by putting other elements into another crystal's structure, with its cell estimated from like compounds, by learned potentials and a fit to DFT's volumes"}, "ground_state": {"method": "r²SCAN+rVV10", "program": "our DFT code", "energy_above_hull_meV_per_atom": 0, "magnetic_order": "none"}, "notes_on_the_results": {"notes": ["The rest of the states lies in shells that aren't named, such as most elements' outer s, or in no orbital, as between the atoms. At the conduction-band bottom it is so large that the named shells are a poor description. Most metals' empty p shells aren't projected on, so their neighbours' counts and shares take in part of that weight."]}, "run_times": {"this_property": ["Our DFT code, r²SCAN+rVV10 single point with density of states (8 atoms, 5×5×5 k-mesh, 10×10×10 k-mesh for the density of states): 15 s on 16 vCPUs (AMD EPYC)."]}}